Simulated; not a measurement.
{"formula": "RaAg2SnS4", "space_group": "I222", "property": "effective masses", "method": {"name": "r²SCAN+rVV10 without spin–orbit coupling or phonons, as the bare bands' conductivity masses, averaged over each edge's carriers at 300 K", "program": "The DFT code and BoltzTraP2 26.3.1"}, "notes": ["A carrier's mass is the harmonic mean over directions.", "The distance to the next band is the least at one k-point, among the states within 0.1 eV of the edge.", "Coordinates of k are in the reciprocal axes of the conventional cell.", "The remaining notes are on the crystal's structure and ground state.", "Nearly all the compounds of Ra from which the hull is built are copies of like elements' compounds, so a missing competing phase is likelier than usual.", "r²SCAN+rVV10 puts Cu's and Ag's filled d levels too high, so such a compound's gap is typically 0.6 to 1.1 eV too narrow, and can close."], "caution": "Some of these results are doubtful; see the notes after them.", "values": {"electron_mass_mₑ": 0.31, "electron_masses_by_direction_mₑ": {"along a": 0.24, "along b": 0.32, "along c": 0.44}, "electron_density_of_states_mass_mₑ": 0.31, "effective_density_of_conduction_states_at_300_K_per_cm3": 4.3e+18, "conduction_bottom_at": "Γ", "distance_to_the_next_conduction_band_eV": 1.65, "hole_mass_mₑ": 0.5, "hole_masses_by_direction_mₑ": {"along b": 0.39, "along a": 0.46, "along c": 0.76}, "hole_density_of_states_mass_mₑ": 0.5, "effective_density_of_valence_states_at_300_K_per_cm3": 8.9e+18, "valence_top_at": "zone-boundary point k = (0, 0, 1)", "distance_to_the_next_valence_band_eV": 1.63}, "structure": {"cell": {"a": 6.823, "b": 7.263, "c": 8.29}, "sites": [["Ag", "4i", 0, 0, 0.3155], ["Ra", "2b", 0.5, 0, 0], ["Sn", "2d", 0, 0.5, 0], ["S", "8k", 0.2029, 0.309, 0.168]], "relaxed_in": "r²SCAN+rVV10", "starting_structure": "a guess, made by putting other elements into another crystal's structure, with its cell estimated from like compounds, by learned potentials and a fit to DFT's volumes"}, "ground_state": {"method": "r²SCAN+rVV10", "program": "dft", "energy_above_hull_meV_per_atom": 0, "magnetic_order": "none"}, "notes_on_the_results": {"notes": ["The gap of these bands, 0.83 eV, is well under HSE06's with spin–orbit coupling, 1.44, so a light band's mass is probably too light."], "on_the_method": {"known_error": "These bands' gap is far from HSE06's, which our tests don't cover, and a light band's mass can then be off by a factor of two or more."}}, "run_times": {"this_property": ["r²SCAN+rVV10 single point with band energies (8 atoms, 5×5×5 k-mesh, bands at 58 k-points): 32 s on 4 vCPUs (AMD EPYC).", "r²SCAN+rVV10 single point with band energies, 5 runs (8 atoms, 5×5×5 k-mesh): from 12 s (bands at 180 k-points) to 28 s (bands at 320 k-points) on 16 vCPUs (AMD EPYC), summing to 89 s.", "BoltzTraP2, band interpolation and Boltzmann transport (8 atoms, 2 bands, 420 irreducible k-points): 13 s on 4 vCPUs (Intel Xeon).", "Together these used 27 vCPU-minutes."]}}